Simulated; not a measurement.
{"material": "I4/mmm Rb₂CaH₄(001) on I4/mmm CaO₂(001)", "family": "junctions of semiconductors and insulators", "design": {"substrate": "CaO2", "film": "Rb2CaH4", "fit": 1}, "method": "One abrupt interface between two stoichiometric slabs in vacuum, at 0 K, with the film strained to the substrate. Indices are on the axes of each space group's standard setting. Each crystal was relaxed beforehand in r²SCAN+rVV10 in VASP. The learned potential PET-MAD ranked its faces and endings, and with D3 chose the arrangement, and but for magnetic metals and some other magnets set the film's thinning and inner displacements and each slab's far face, which DFT holds as they are. r²SCAN+rVV10 in our DFT code (PAW, 480 eV, dipole correction) relaxed up to 6 Å on each side of the interface, and the same atoms of each slab alone, for up to three pairs of endings. The values are those of the pair with the highest work of separation less the cost of its two cuts, which is the potential's less what the bare slabs gain in DFT. Band edges are those of the unstrained bulk crystals in HSE06, plus any spin–orbit shift, lined up by the atoms' potentials in each slab's middle, and followed to the interface along any field there. The spin–orbit shifts of Rb₂CaH₄ are from r²SCAN in VASP.", "check_against_measurements": {"summary": "The valence offsets were compared with published measurements on 103 pairs, whatever face was measured, and the conduction offsets on 40, many of them derived from measured gaps. They were 0.91 and 0.93 eV off (root mean square). Half of the valence offsets were within 0.38 eV, but 19 missed by over 1 eV, and the worst by 3.9 eV. Sorted afterwards, those with a face that is said to be made neutral by a partly filled plane, or with a warning of a field, did no better than predicting no change, and those with a gap of over 6 eV were about 1.2 eV off. The work and the dipole are unchecked. About a fifth of the library was added after this comparison: most of its magnets, ordered alloys and semimetals, every crystal of over 24 atoms, and those with Pr, Nd or a noble gas.", "properties": {"valence offset": {"bar": "missed, with a mean error in a change of 0.92 eV, against a bar of 0.35 and 1.76 for predicting no change", "least_change_taken_as_resolved": "0.95 eV"}, "conduction offset": {"bar": "missed, with a mean error in a change of 0.70 eV, against a bar of 0.35 and 1.42 for predicting no change", "least_change_taken_as_resolved": "0.95 eV"}}}, "known_limit": "Our DFT code often warns that a k-mesh, which is shifted off Γ, lacks the crystal's symmetry. For 107 bulk crystals with that warning, the HSE06 gaps were within 0.1 eV of VASP's. Its effect on the slabs is untested.", "warnings": ["Nothing tests how far the two crystals would react in time, or whether this interface could be grown. Other faces, endings or oxygen contents can give very different values."], "caution": "Some of these results are doubtful; see the notes after them.", "substrate": {"formula": "CaO2", "space_group": "I4/mmm", "lattice_lengths_A": [3.273, 3.273, 6.634], "face": "(001)", "cells_in_the_ending": 1, "outer_planes_before_relaxing": "O, Ca at 0.8 Å, O at 1.5 Å", "on_the_relaxed_bare_face": "each element's outermost atom lies at a depth of 0.0 Å for O and 0.8 Å for Ca", "hse06_gap_eV": 5.02, "r2scan_rvv10_gap_without_spin_orbit_coupling_eV": 3.51, "spin_orbit_coupling_included": false, "bare_ionisation_energy_eV": 6.44, "bare_electron_affinity_eV": 1.42}, "film": {"formula": "Rb2CaH4", "space_group": "I4/mmm", "lattice_lengths_A": [4.459, 4.459, 14.713], "face": "(001)", "cells_in_the_ending": 1, "outer_planes_before_relaxing": "RbH, CaH₂ at 2.3 Å", "on_the_relaxed_bare_face": "each element's outermost atom lies at a depth of 0.0 Å for H, 0.1 Å for Rb and 2.3 Å for Ca", "note": "The lattice lengths are the unstrained crystal's, and the bare levels the strained film's.", "hse06_gap_eV": 4.43, "r2scan_rvv10_gap_without_spin_orbit_coupling_eV": 3.72, "spin_orbit_coupling_included": true, "bare_ionisation_energy_eV": 4.79, "bare_electron_affinity_eV": 0.36}, "fit": "1 cell of Rb₂CaH₄(001) on 2 of CaO₂(001), with [100] along [110], in 21.4 Å² and 57 atoms; the film is strained by +3.8% and +3.8% in the plane and −1.3% along its normal", "values": {"valence_offset_eV": 0.69, "conduction_offset_eV": 0.1, "work_of_separation_J_per_m2": 0.53, "shortest_distance_across_A": 2.36, "interface_dipole_eV": -0.96, "alignment": "between types I and II, as the two conduction edges are nearly level"}, "standard_errors": {}, "definitions": {"valence_offset_eV": "The film's valence edge less the substrate's.", "conduction_offset_eV": "The film's conduction edge less the substrate's.", "work_of_separation_J_per_m2": "The energy to part the interface into two relaxed slabs, with the film still strained.", "shortest_distance_across_A": "The shortest distance between an atom of the substrate and one of the film.", "interface_dipole_eV": "How far joining raises the film's levels against the substrate's, from where a common vacuum level puts them."}, "search": ["the learned potential PET-MAD, with D3's dispersion, relaxed 32 placings, and has a work of separation of 0.58 J/m² for this one", "CaO₂ ends, before relaxing and in one cell of its face, in O, Ca at 0.8 Å, O at 1.5 Å", "Rb₂CaH₄ ends, before relaxing and in one cell of its face, in RbH, CaH₂ at 2.3 Å"], "other_endings": [], "bonding": "shortest distance across 2.36 Å (H–Ca, the film's atom first); contacts within 1.17 times their covalent radii and 0.7 Å of both atoms' shortest: H–Ca 4.7 per nm² at 2.36 Å, Rb–O 18.7 per nm² at 3.02–3.30 Å, Rb–Ca 4.7 per nm² at 3.44 Å", "structure": {"cell_A": [[3.273, 3.273, 0.0], [-3.273, 3.273, 0.0], [0.0, 0.0, 53.76]], "symbols": "O Ca O O Ca O O Ca O O Ca O O Ca O O Ca O O Ca O O Ca O O Ca O O Ca O O Ca O O Ca O H Rb Ca H H Rb H H Rb Ca H H Rb H H Rb Ca H H Rb H", "substrate_atoms": 36, "positions_from_the_learned_potential_A": [[-0.0, 6.54, 7.17], [-1.64, 4.9, 7.99], [-0.0, 6.54, 8.68], [1.62, 1.64, 10.53], [3.26, 3.27, 11.29], [1.64, 1.64, 12.03], [0.0, 0.0, 13.84], [1.64, 1.64, 14.59], [0.0, 0.0, 15.34], [1.64, 1.64, 17.16], [0.0, 0.0, 17.91], [1.64, 1.64, 18.66], [0.0, 0.0, 20.47], [-1.62, 4.89, 21.27], [0.03, 6.51, 21.96], [1.43, 1.83, 23.92], [3.2, 3.34, 24.24], [-1.54, 4.85, 25.38], [-0.0, 3.26, 7.17], [1.63, 4.9, 7.99], [-0.0, 3.27, 8.68], [1.62, 4.91, 10.53], [-0.01, 3.27, 11.29], [-1.64, 1.64, 12.03], [0.0, 3.27, 13.84], [1.64, 4.91, 14.59], [0.0, 3.27, 15.34], [1.64, 4.91, 17.16], [0.0, 3.27, 17.91], [1.64, 4.91, 18.66], [0.0, 3.27, 20.47], [1.64, 4.9, 21.09], [0.03, 3.24, 21.98], [1.55, 4.98, 24.13], [0.05, 3.23, 25.19], [-1.45, 1.46, 25.6], [0.02, 3.26, 46.59], [0.01, 6.53, 46.47], [0.02, 3.27, 44.33], [-1.63, 4.9, 44.3], [-1.62, 1.63, 44.3], [-3.26, 3.26, 42.19], [0.02, 3.27, 42.05], [-3.26, 3.27, 39.35], [0.01, 3.26, 39.21], [-3.26, 3.26, 37.07], [-1.62, 1.63, 37.07], [-1.62, 4.9, 37.07], [0.01, 3.26, 34.93], [-3.26, 3.27, 34.79], [0.02, 3.27, 32.09], [-3.26, 3.26, 31.95], [0.02, 3.26, 29.81], [-1.62, 4.9, 29.88], [-1.61, 1.62, 29.89], [-3.23, 3.26, 27.69], [-0.01, 3.28, 27.58]], "relaxed_positions_A": [[-0.0, 6.54, 7.17], [-1.64, 4.9, 7.99], [-0.0, 6.54, 8.68], [1.62, 1.64, 10.53], [3.26, 3.27, 11.29], [1.64, 1.64, 12.03], [0.0, 0.0, 13.84], [1.64, 1.64, 14.59], [0.0, 0.0, 15.34], [1.64, 1.64, 17.16], [0.0, 0.0, 17.91], [1.64, 1.64, 18.66], [0.0, 0.0, 20.47], [-1.61, 4.88, 21.33], [0.05, 6.49, 21.96], [1.42, 1.84, 23.88], [3.2, 3.34, 24.24], [-1.57, 4.85, 25.34], [-0.0, 3.26, 7.17], [1.63, 4.9, 7.99], [-0.0, 3.27, 8.68], [1.62, 4.91, 10.53], [-0.01, 3.27, 11.29], [-1.64, 1.64, 12.03], [0.0, 3.27, 13.84], [1.64, 4.91, 14.59], [0.0, 3.27, 15.34], [1.64, 4.91, 17.16], [0.0, 3.27, 17.91], [1.64, 4.91, 18.66], [0.0, 3.27, 20.47], [1.66, 4.89, 21.13], [0.03, 3.24, 21.97], [1.55, 4.98, 24.07], [0.04, 3.23, 25.18], [-1.48, 1.48, 25.54], [0.02, 3.26, 46.57], [0.01, 6.53, 46.44], [0.01, 3.26, 44.3], [-1.63, 4.9, 44.28], [-1.62, 1.63, 44.28], [-3.26, 3.26, 42.16], [0.01, 3.26, 42.02], [-3.26, 3.26, 39.33], [0.01, 3.26, 39.19], [-3.26, 3.26, 37.04], [-1.62, 1.63, 37.04], [-1.62, 4.89, 37.05], [0.01, 3.26, 34.9], [-3.26, 3.26, 34.76], [0.01, 3.26, 32.07], [-3.26, 3.26, 31.92], [0.01, 3.26, 29.8], [-1.62, 4.9, 29.8], [-1.62, 1.62, 29.81], [-3.24, 3.25, 27.68], [-0.02, 3.28, 27.54]], "largest_force_eV_per_A": 0.027}, "notes_on_the_results": {"warnings": ["In the slab of Rb₂CaH₄, the elements' potentials have shifted from the bulk's by amounts that differ by 0.30 eV, and their mean places its edges.", "The comparison with measurements had no search of the whole zone, and took every spin–orbit shift from r²SCAN, so it doesn't test how the edges of CaO₂ are found here."]}, "run_times": ["structure search with the learned potential PET-MAD and D3 (57 atoms): 96 s on 16 vCPUs (Intel Xeon).", "r²SCAN+rVV10 potentials and edges of a bulk crystal in our DFT code, 2 runs (3 to 7 atoms): 4 to 9 s each on 16 vCPUs (AMD EPYC).", "HSE06 band edges of a bulk crystal in our DFT code, 2 runs (3 to 7 atoms): 6 to 9 s each on 16 vCPUs (AMD EPYC, Intel Xeon).", "r²SCAN+rVV10 relaxation of a slab in our DFT code, 3 runs (21 to 57 atoms): 22 to 234 s each on 16 vCPUs (AMD EPYC, Intel Xeon).", "r²SCAN+rVV10 single point of a slab in our DFT code, 3 runs (21 to 57 atoms): 33 to 107 s each on 16 vCPUs (AMD EPYC, Intel Xeon).", "HSE06 band edges of CaO₂, at listed points and over the zone, in our DFT code (3 atoms): 11 s on 16 vCPUs (AMD EPYC).", "HSE06 band edges of Rb₂CaH₄, at listed points and over the zone, in our DFT code (7 atoms): 8 s on 16 vCPUs (AMD EPYC)."]}